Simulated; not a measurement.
{"material": "I4/m Ta₄N₅(001) on Fm-3m PbSe(100)", "family": "metals on semiconductors and insulators", "design": {"substrate": "PbSe", "film": "Ta4N5", "fit": 1}, "method": "One abrupt interface between two stoichiometric slabs in vacuum, at 0 K, with the film strained to the substrate. Indices are on the axes of each space group's standard setting. Each crystal was relaxed beforehand in r²SCAN+rVV10 in VASP. The learned potential PET-MAD ranked its faces and endings, and with D3 chose the arrangement, and but for magnetic metals and some other magnets set the film's thinning and inner displacements and each slab's far face, which DFT holds as they are. r²SCAN+rVV10 in our DFT code (PAW, 480 eV, dipole correction) relaxed up to 6 Å on each side of the interface, and the same atoms of each slab alone, for up to three pairs of endings. The values are those of the pair with the highest work of separation less the cost of its two cuts, which is the potential's less what the bare slabs gain in DFT. Band edges are those of the unstrained bulk crystals in HSE06, plus any spin–orbit shift, lined up by the atoms' potentials in each slab's middle, and followed to the interface along any field there. The spin–orbit shifts of PbSe are HSE06's own, on that build. They're how far the whole zone's edges move, against the mean potential, when the coupling is turned on.", "check_against_measurements": {"summary": "The barriers were compared with published measurements on 249 pairs, whatever face was measured and with a pair's two barriers related by its measured gap, and were 0.45 eV off for electrons and 0.53 for holes (root mean square), with the largest misses on wide gaps. Their differences between two substrates under one metal beat predicting none, though for electrons only narrowly without the gaps of over 5 eV, but those between two metals on one substrate didn't: they were 0.44 eV off against 0.38, though 70% of those measured at 0.2 eV or more had the right sign. The works were compared with those of 62 pairs, mostly from liquid drops on ceramics or glass and then raised by 28% (the median by which the solid metals' calculated surface energies exceed their liquids' measured surface tensions), and were 0.76 J/m² too high on average, most of all on nitrides, SiC and diamond, and their differences were worse than predicting none (1.04 against 0.54 J/m²). The dipole is unchecked. Where two metals' barriers were calculated to differ by 0.65 eV or more, the measured difference was typically a third of that, so a ranking of metals is the calculation's, and may not hold in real contacts. The 25 electron barriers that were calculated at 0.6 eV or less, with 1.5 eV or more for holes, were 0.5 eV too low on average. About a fifth of the library was added after this comparison: most of its magnets, ordered alloys and semimetals, every crystal of over 24 atoms, and those with Pr, Nd or a noble gas. Eleven electron barriers with those metals, seven of them Cr's, were then 0.77 eV off, or 0.43 without Cr on BN, which was 2.2 eV too low. Three more were stopped unfinished.", "properties": {"electron barrier": {"bar": "missed, with an error in a change of substrate of 0.63 eV, against a bar of 0.40 and 1.31 for predicting no change", "least_change_taken_as_resolved": "0.65 eV"}, "hole barrier": {"bar": "missed, with an error in a change of substrate of 0.80 eV, against a bar of 0.40 and 1.71 for predicting no change", "least_change_taken_as_resolved": "0.8 eV"}}, "failed": {"a barrier's change between two metals on one substrate": "an error of 0.44 eV, against a bar of 0.40 and 0.38 for predicting no change", "work of separation": "an error in a change of 1.04 J/m², against a bar of 0.45 and 0.54 for predicting no change"}}, "known_limit": "Against measurements of liquid metals on crystals with a gap, this method's works of separation did worse than predicting no change. They are those of ideal, clean faces, and can be many times the measured ones, above all on diamond, SiC and nitrides. Our DFT code often warns that a k-mesh, which is shifted off Γ, lacks the crystal's symmetry. For 107 bulk crystals with that warning, the HSE06 gaps were within 0.1 eV of VASP's. Its effect on the slabs is untested.", "warnings": ["Nothing tests how far the two crystals would react in time, or whether this interface could be grown. Other faces, endings or oxygen contents can give very different values."], "caution": "Some of these results are doubtful; see the notes after them.", "substrate": {"formula": "PbSe", "space_group": "Fm-3m", "lattice_lengths_A": [6.145, 6.145, 6.145], "face": "(100)", "cells_in_the_ending": 1, "outer_planes_before_relaxing": "PbSe, PbSe at 3.1 Å", "on_the_relaxed_bare_face": "each element's outermost atom lies at a depth of 0.0 Å for Se and 0.1 Å for Pb", "hse06_gap_eV": 0.15, "r2scan_rvv10_gap_without_spin_orbit_coupling_eV": 0.57, "spin_orbit_coupling_included": true, "bare_ionisation_energy_eV": 4.52, "bare_electron_affinity_eV": 4.37}, "film": {"formula": "Ta4N5", "space_group": "I4/m", "lattice_lengths_A": [6.849, 6.849, 4.263], "face": "(001)", "cells_in_the_ending": 1, "outer_planes_before_relaxing": "Ta₄N₅, Ta₄N₅ at 2.1 Å", "on_the_relaxed_bare_face": "each element's outermost atom lies at a depth of 0.0 Å for N and 0.4 Å for Ta", "note": "The lattice lengths are the unstrained crystal's, and the bare levels the strained film's.", "bare_work_function_eV": 2.87}, "fit": "2 cells of Ta₄N₅(001) on 5 of PbSe(100), with [1-10] along [01-3], in 94.4 Å² and 188 atoms; the film is strained by +0.3% and +0.3% in the plane and +0.0% along its normal", "values": {"electron_barrier_eV": null, "hole_barrier_eV": null, "work_of_separation_J_per_m2": 1.07, "shortest_distance_across_A": 2.78, "interface_dipole_eV": null}, "standard_errors": {"electron_barrier_eV": null, "hole_barrier_eV": null, "interface_dipole_eV": null}, "definitions": {"electron_barrier_eV": "The substrate's conduction edge less the Fermi level.", "hole_barrier_eV": "The Fermi level less the substrate's valence edge.", "work_of_separation_J_per_m2": "The energy to part the interface into two relaxed slabs, with the film still strained.", "shortest_distance_across_A": "The shortest distance between an atom of the substrate and one of the film.", "interface_dipole_eV": "How far joining raises the film's levels against the substrate's, from where a common vacuum level puts them.", "standard_errors": "Rough allowances for tied endings, a field in a slab, charge in r²SCAN's bands or a semimetal's gap on the k-mesh. They aren't statistical, and leave out the method's own error."}, "search": ["the learned potential PET-MAD, with D3's dispersion, relaxed 32 placings, and has a work of separation of 1.05 J/m² for this one", "PbSe ends, before relaxing and in one cell of its face, in PbSe, PbSe at 3.1 Å", "Ta₄N₅ ends, before relaxing and in one cell of its face, in Ta₄N₅, Ta₄N₅ at 2.1 Å"], "other_endings": [], "bonding": "shortest distance across 2.78 Å (Ta–Se, the film's atom first); contacts within 1.17 times their covalent radii and 0.7 Å of both atoms' shortest: Ta–Se 4.2 per nm² at 2.78–2.81 Å, Ta–Pb 4.2 per nm² at 3.03–3.11 Å", "structure": {"cell_A": [[4.345, 8.69, 0.0], [-8.69, 4.345, 0.0], [0.0, 0.0, 50.4]], "symbols": "Pb Se Pb Se Pb Se Pb Se Pb Se Pb Se Pb Se Pb Se Pb Se Pb Se Pb Se Pb Se Pb Se Pb Se Pb Se Pb Se Pb Se Pb Se Pb Se Pb Se Pb Se Pb Se Pb Se Pb Se Pb Se Pb Se Pb Se Pb Se Pb Se Pb Se Pb Se Pb Se Pb Se Pb Se Pb Se Pb Se Pb Se Pb Se Pb Se Pb Se Ta Ta Ta Ta N N N N N Ta Ta Ta Ta N N N N N Ta Ta Ta Ta N N N N N Ta Ta Ta Ta N N N N N Ta Ta Ta Ta N N N N N Ta Ta Ta Ta N N N N N Ta Ta Ta Ta N N N N N Ta Ta Ta Ta N N N N N Ta Ta Ta Ta N N N N N Ta Ta Ta Ta N N N N N Ta Ta Ta Ta N N N N N Ta Ta Ta Ta N N N N N", "substrate_atoms": 80, "positions_from_the_learned_potential_A": [[-2.18, 6.52, 7.68], [-4.35, 4.34, 7.66], [-4.35, 4.34, 10.56], [-2.18, 6.51, 10.56], [-2.17, 6.52, 13.77], [-4.35, 4.35, 13.77], [-4.35, 4.35, 16.84], [-2.17, 6.52, 16.84], [-2.17, 6.52, 19.91], [-4.35, 4.35, 19.91], [-4.35, 4.35, 22.98], [-2.17, 6.52, 22.98], [-2.14, 6.56, 26.07], [-4.31, 4.34, 26.16], [-4.37, 4.32, 29.0], [-2.15, 6.55, 29.11], [-2.18, 10.86, 7.68], [-4.35, 8.68, 7.66], [-4.35, 8.69, 10.56], [-2.18, 10.86, 10.56], [-2.17, 10.86, 13.77], [-4.35, 8.69, 13.77], [-4.35, 8.69, 16.84], [-2.17, 10.86, 16.84], [-2.17, 10.86, 19.91], [-4.35, 8.69, 19.91], [-4.35, 8.69, 22.98], [-2.17, 10.86, 22.98], [-2.13, 10.82, 26.06], [-4.34, 8.71, 26.17], [-4.42, 8.57, 29.0], [-2.15, 10.86, 29.11], [-6.52, 6.52, 7.68], [-4.35, 13.03, 7.66], [4.34, 8.69, 10.56], [-6.52, 6.51, 10.56], [-6.52, 6.52, 13.77], [0.0, 0.0, 13.77], [0.0, 0.0, 16.84], [-6.52, 6.52, 16.84], [-6.52, 6.52, 19.91], [0.0, 0.0, 19.91], [0.0, 0.0, 22.98], [-6.52, 6.52, 22.98], [-6.52, 6.51, 26.08], [-4.34, 13.01, 26.16], [-4.31, 12.97, 29.0], [-6.52, 6.51, 28.92], [2.17, 6.52, 7.68], [-0.0, 4.34, 7.66], [-0.0, 4.34, 10.56], [2.17, 6.51, 10.56], [2.17, 6.52, 13.77], [0.0, 4.35, 13.77], [0.0, 4.35, 16.84], [2.17, 6.52, 16.84], [2.17, 6.52, 19.91], [0.0, 4.35, 19.91], [0.0, 4.35, 22.98], [2.17, 6.52, 22.98], [2.13, 6.54, 26.07], [-0.02, 4.35, 26.17], [0.03, 4.22, 29.0], [2.16, 6.55, 29.11], [-2.18, 2.17, 7.68], [-0.0, 8.68, 7.66], [-0.0, 8.69, 10.56], [-2.18, 2.17, 10.56], [-2.17, 2.17, 13.77], [0.0, 8.69, 13.77], [0.0, 8.69, 16.84], [-2.17, 2.17, 16.84], [-2.17, 2.17, 19.91], [0.0, 8.69, 19.91], [0.0, 8.69, 22.98], [-2.17, 2.17, 22.98], [-2.2, 2.13, 26.06], [0.01, 8.69, 26.23], [-0.0, 8.65, 29.39], [-2.19, 2.17, 29.11], [-6.4, 8.77, 42.41], [-6.6, 4.39, 42.42], [0.01, 2.33, 42.41], [-4.31, 6.48, 42.41], [-6.5, 6.58, 42.74], [-4.43, 4.36, 42.65], [0.12, 4.45, 42.65], [-4.28, 8.65, 42.65], [-0.02, 0.16, 42.65], [-4.29, 12.97, 40.45], [-4.36, 8.87, 40.45], [-4.21, 4.44, 40.45], [-0.1, 4.37, 40.45], [-2.15, 4.4, 40.39], [0.03, 2.19, 40.44], [-4.35, 6.62, 40.44], [-6.45, 4.42, 40.44], [2.14, 4.39, 40.44], [-6.42, 8.65, 38.32], [-6.58, 4.5, 38.31], [0.12, 2.32, 38.31], [-4.43, 6.5, 38.31], [-6.5, 6.58, 38.29], [-4.39, 4.34, 38.3], [0.08, 4.48, 38.3], [-4.26, 8.69, 38.31], [-0.06, 0.12, 38.31], [-8.6, 4.3, 36.16], [-4.41, 8.85, 36.17], [-4.23, 4.48, 36.17], [-0.08, 4.33, 36.17], [-2.15, 4.4, 36.19], [-0.04, 2.17, 36.21], [-4.27, 6.65, 36.21], [-6.43, 4.35, 36.21], [2.12, 4.46, 36.21], [-6.46, 8.64, 34.06], [-6.54, 4.51, 34.06], [0.13, 2.27, 34.06], [-4.44, 6.54, 34.06], [-6.5, 6.58, 34.11], [-4.32, 4.35, 34.07], [0.0, 4.45, 34.07], [-4.28, 8.75, 34.07], [-0.03, 0.05, 34.07], [-8.55, 4.4, 32.08], [-4.45, 8.76, 32.08], [-4.32, 4.53, 32.08], [0.01, 4.28, 32.08], [-2.16, 4.4, 31.84], [-0.06, 2.17, 31.9], [-4.26, 6.63, 31.9], [-6.44, 4.33, 31.9], [2.13, 4.47, 31.9], [-4.23, 2.25, 42.41], [-0.08, 6.56, 42.42], [-2.16, 8.85, 42.41], [2.2, 8.65, 42.41], [0.02, 8.75, 42.74], [2.09, 6.53, 42.65], [-2.05, 10.96, 42.65], [-2.11, 2.13, 42.65], [-2.19, 6.68, 42.65], [-2.12, 6.45, 40.45], [-2.19, 2.35, 40.45], [2.31, 6.61, 40.45], [-2.27, 10.89, 40.45], [-4.33, 10.92, 40.39], [-2.14, 8.71, 40.44], [2.17, 8.8, 40.44], [0.06, 6.6, 40.44], [-4.37, 2.22, 40.44], [-4.25, 2.13, 38.32], [-0.07, 6.68, 38.31], [-2.05, 8.84, 38.31], [2.09, 8.67, 38.31], [0.02, 8.75, 38.29], [2.13, 6.51, 38.3], [-2.1, 11.0, 38.3], [-2.08, 2.17, 38.31], [-2.23, 6.64, 38.31], [-2.08, 6.48, 36.15], [-2.24, 2.33, 36.15], [2.28, 6.66, 36.15], [-2.25, 10.84, 36.15], [-4.33, 10.92, 36.19], [-2.21, 8.68, 36.19], [2.24, 8.82, 36.19], [0.08, 6.53, 36.19], [-4.4, 2.29, 36.19], [0.07, 10.8, 34.03], [-0.04, 6.69, 34.03], [-2.04, 8.8, 34.03], [2.07, 8.69, 34.03], [0.02, 8.74, 34.06], [2.18, 6.52, 34.04], [-2.15, 10.98, 34.03], [-2.1, 2.21, 34.04], [-2.21, 6.59, 34.04], [-2.05, 6.58, 31.98], [-2.27, 2.21, 31.97], [2.17, 6.68, 31.97], [-2.14, 10.81, 31.97], [-4.33, 10.92, 31.84], [-2.24, 8.7, 31.88], [2.27, 8.79, 31.87], [0.06, 6.5, 31.87], [-4.37, 2.31, 31.87]], "relaxed_positions_A": [[-2.18, 6.52, 7.68], [-4.35, 4.34, 7.66], [-4.35, 4.34, 10.56], [-2.18, 6.51, 10.56], [-2.17, 6.52, 13.77], [-4.35, 4.35, 13.77], [-4.35, 4.35, 16.84], [-2.17, 6.52, 16.84], [-2.17, 6.52, 19.91], [-4.35, 4.35, 19.91], [-4.35, 4.35, 22.98], [-2.17, 6.52, 22.98], [-2.13, 6.51, 26.03], [-4.32, 4.33, 26.07], [-4.38, 4.23, 28.98], [-2.15, 6.53, 29.18], [-2.18, 10.86, 7.68], [-4.35, 8.68, 7.66], [-4.35, 8.69, 10.56], [-2.18, 10.86, 10.56], [-2.17, 10.86, 13.77], [-4.35, 8.69, 13.77], [-4.35, 8.69, 16.84], [-2.17, 10.86, 16.84], [-2.17, 10.86, 19.91], [-4.35, 8.69, 19.91], [-4.35, 8.69, 22.98], [-2.17, 10.86, 22.98], [-2.16, 10.82, 26.02], [-4.34, 8.69, 26.11], [-4.4, 8.45, 29.0], [-2.15, 10.84, 29.17], [-6.52, 6.52, 7.68], [-4.35, 13.03, 7.66], [4.34, 8.69, 10.56], [-6.52, 6.51, 10.56], [-6.52, 6.52, 13.77], [0.0, 0.0, 13.77], [0.0, 0.0, 16.84], [-6.52, 6.52, 16.84], [-6.52, 6.52, 19.91], [0.0, 0.0, 19.91], [0.0, 0.0, 22.98], [-6.52, 6.52, 22.98], [-6.54, 6.47, 26.07], [-4.35, 13.01, 25.99], [-4.34, 12.85, 29.04], [-6.51, 6.47, 28.97], [2.17, 6.52, 7.68], [-0.0, 4.34, 7.66], [-0.0, 4.34, 10.56], [2.17, 6.51, 10.56], [2.17, 6.52, 13.77], [0.0, 4.35, 13.77], [0.0, 4.35, 16.84], [2.17, 6.52, 16.84], [2.17, 6.52, 19.91], [0.0, 4.35, 19.91], [0.0, 4.35, 22.98], [2.17, 6.52, 22.98], [2.16, 6.54, 26.02], [-0.0, 4.34, 26.05], [0.08, 4.16, 29.0], [2.14, 6.54, 29.19], [-2.18, 2.17, 7.68], [-0.0, 8.68, 7.66], [-0.0, 8.69, 10.56], [-2.18, 2.17, 10.56], [-2.17, 2.17, 13.77], [0.0, 8.69, 13.77], [0.0, 8.69, 16.84], [-2.17, 2.17, 16.84], [-2.17, 2.17, 19.91], [0.0, 8.69, 19.91], [0.0, 8.69, 22.98], [-2.17, 2.17, 22.98], [-2.17, 2.12, 26.02], [0.0, 8.68, 26.24], [0.0, 8.62, 29.44], [-2.19, 2.19, 29.19], [-6.41, 8.78, 42.44], [-6.61, 4.4, 42.44], [-0.0, 2.34, 42.44], [-4.33, 6.49, 42.44], [-6.51, 6.59, 42.77], [-4.44, 4.37, 42.68], [0.11, 4.46, 42.68], [-4.29, 8.66, 42.68], [-0.03, 0.17, 42.68], [-4.31, 12.98, 40.48], [-4.37, 8.88, 40.48], [-4.22, 4.45, 40.48], [-0.11, 4.38, 40.48], [-2.16, 4.41, 40.41], [0.02, 2.2, 40.47], [-4.36, 6.63, 40.47], [-6.47, 4.43, 40.47], [2.13, 4.4, 40.47], [-6.43, 8.66, 38.34], [-6.59, 4.51, 38.34], [0.11, 2.33, 38.34], [-4.44, 6.51, 38.34], [-6.51, 6.59, 38.32], [-4.4, 4.35, 38.33], [0.07, 4.49, 38.33], [-4.27, 8.7, 38.33], [-0.07, 0.13, 38.33], [-8.63, 4.3, 36.17], [-4.4, 8.87, 36.17], [-4.24, 4.48, 36.15], [-0.1, 4.36, 36.16], [-2.17, 4.42, 36.2], [-0.04, 2.19, 36.24], [-4.28, 6.65, 36.25], [-6.45, 4.36, 36.25], [2.11, 4.47, 36.25], [-6.47, 8.65, 34.11], [-6.56, 4.52, 34.1], [0.12, 2.29, 34.1], [-4.46, 6.53, 34.09], [-6.51, 6.59, 34.13], [-4.34, 4.35, 34.07], [0.01, 4.48, 34.09], [-4.28, 8.72, 34.09], [-0.05, 0.09, 34.09], [-8.5, 4.6, 32.04], [-4.5, 8.8, 32.08], [-4.31, 4.53, 32.07], [-0.03, 4.32, 32.08], [-2.18, 4.42, 31.9], [-0.02, 2.23, 31.9], [-4.26, 6.64, 31.94], [-6.48, 4.31, 31.92], [2.15, 4.52, 31.95], [-4.24, 2.26, 42.44], [-0.09, 6.57, 42.44], [-2.18, 8.86, 42.44], [2.19, 8.66, 42.44], [0.01, 8.76, 42.77], [2.08, 6.54, 42.68], [-2.07, 10.97, 42.68], [-2.12, 2.14, 42.68], [-2.21, 6.69, 42.68], [-2.13, 6.46, 40.48], [-2.2, 2.36, 40.48], [2.3, 6.62, 40.48], [-2.29, 10.9, 40.48], [-4.34, 10.93, 40.41], [-2.15, 8.72, 40.47], [2.16, 8.81, 40.47], [0.05, 6.61, 40.47], [-4.38, 2.23, 40.47], [-4.26, 2.14, 38.34], [-0.08, 6.69, 38.34], [-2.07, 8.85, 38.34], [2.08, 8.68, 38.34], [0.01, 8.76, 38.32], [2.12, 6.52, 38.33], [-2.11, 11.01, 38.33], [-2.09, 2.18, 38.33], [-2.24, 6.65, 38.33], [-2.1, 6.5, 36.15], [-2.23, 2.34, 36.14], [2.28, 6.66, 36.14], [-2.26, 10.86, 36.14], [-4.34, 10.93, 36.2], [-2.22, 8.69, 36.25], [2.23, 8.84, 36.25], [0.07, 6.55, 36.24], [-4.4, 2.29, 36.24], [0.08, 10.82, 34.08], [-0.06, 6.71, 34.09], [-2.04, 8.82, 34.1], [2.1, 8.69, 34.09], [0.03, 8.76, 34.09], [2.15, 6.53, 34.04], [-2.13, 10.99, 34.04], [-2.09, 2.23, 34.04], [-2.23, 6.59, 34.05], [-2.06, 6.52, 31.99], [-2.27, 2.3, 31.97], [2.08, 6.74, 31.97], [-2.09, 10.78, 31.97], [-4.32, 10.83, 31.87], [-2.28, 8.73, 31.94], [2.3, 8.78, 31.92], [0.06, 6.58, 31.89], [-4.4, 2.27, 31.9]], "largest_force_eV_per_A": 0.062}, "notes_on_the_results": {"warnings": ["Spin–orbit coupling may close or invert PbSe's gap, so its edges may be out by a few tenths of an eV.", "The Fermi level has reached r²SCAN's own conduction band, whose carriers hold it back, so the barriers are less sure. The edges are read just behind the relaxed atoms.", "The comparison with measurements had no search of the whole zone, and took every spin–orbit shift from r²SCAN, so it doesn't test how the edges of PbSe are found here."], "why_null": "Values of electron_barrier_eV, hole_barrier_eV and interface_dipole_eV that aren't known to be sound are left out."}, "run_times": ["structure search with the learned potential PET-MAD and D3 (188 atoms): 312 s on 16 vCPUs (AMD EPYC).", "r²SCAN+rVV10 potentials and edges of a bulk crystal in our DFT code (2 atoms): 4 s on 16 vCPUs (AMD EPYC).", "HSE06 band edges of a bulk crystal in our DFT code (2 atoms): 6 s on 16 vCPUs (AMD EPYC).", "r²SCAN+rVV10 relaxation of a slab in our DFT code, 3 runs (80 to 188 atoms): 41 to 2,894 s each on 16 vCPUs (AMD EPYC, Intel Xeon).", "r²SCAN+rVV10 single point of a slab in our DFT code (188 atoms): 465 s on 60 vCPUs (AMD EPYC).", "r²SCAN+rVV10 single point of a slab in our DFT code, 2 runs (80 to 108 atoms): 70 to 104 s each on 16 vCPUs (AMD EPYC, Intel Xeon).", "HSE06 band edges of PbSe, at listed points and over the zone, in our DFT code (2 atoms): 9 s on 16 vCPUs (Intel Xeon).", "HSE06 band edges of PbSe over the zone, without and with spin–orbit coupling, each started from r²SCAN, in our DFT code (2 atoms): 41 s on 16 vCPUs (Intel Xeon)."]}